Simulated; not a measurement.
{"series": "Paramagnetic pairs with Mn on a site of Ga in wurtzite GaN, at the charge -1", "what_changes": "its partner (a small v is a vacancy)", "about": "These values are gathered from the members' own records, and the series may have further members that aren't given here. A pair of members is compared in the methods that have both. The methods disagree on it if two put it in opposite orders, each by more than any stated margin, and it's otherwise too close to tell if one is within that margin. Signs are counted likewise. A percentage is null where the mean size is within the margin. Agreement between methods doesn't show that they're right.", "quantities": [{"quantity": "the principal hyperfine coupling of ⁶⁹Ga, for the shell and along the axis where it's largest in HSE06, in MHz", "methods_and_checks": ["These are calculated by DFT in VASP, in HSE06, a dielectric-dependent PBE0, r²SCAN and PBEsol, all at HSE06's static structure, with no spin–orbit coupling. Even in the hybrids, a small isotropic part can be off by tens of per cent or more for that reason, as each record's tests on radicals show. Each cell has one k-point. For the same spin density a coupling goes as 1/S. Against measured couplings, HSE06's median error in size was 7% for nuclei other than transition-metal guests' own, which passed our check, and 39% for those, which missed it: d³ and d⁵ ions were too small, and the d⁷ and d⁸ ions of Co, Ni and Cu too large."], "members": [{"member": "Al_Ga, S = 5/2", "HSE06": 9.84, "DD-PBE0": 10.5, "r²SCAN": 11.8, "PBEsol": 13.2}, {"member": "As_N, S = 5/2", "note": "In PBEsol this coupling differs between the one k-point and a mesh by 12% of the larger.", "HSE06": 19.2, "DD-PBE0": 21.3, "r²SCAN": 27.0, "PBEsol": 32.5}, {"member": "B_Ga, S = 5/2", "HSE06": 10.5, "DD-PBE0": 11.3, "r²SCAN": 13.1, "PBEsol": 15.3}, {"member": "Be_Ga, S = 2", "HSE06": 23.5, "DD-PBE0": 24.3, "r²SCAN": 28.3}, {"member": "Ca_Ga, S = 2", "HSE06": 27.8, "r²SCAN": 33.9, "PBEsol": 36.5}, {"member": "Cd_Ga, S = 2", "HSE06": 27.1, "DD-PBE0": 28.3, "r²SCAN": 32.7, "PBEsol": 34.4}, {"member": "F_N, S = 5/2", "HSE06": 30.9, "DD-PBE0": 32.7, "r²SCAN": 43.7, "PBEsol": 40.4}, {"member": "F_i, S = 2", "HSE06": 19.2, "DD-PBE0": 20.2, "r²SCAN": 23.0, "PBEsol": 25.3}, {"member": "In_Ga, S = 5/2", "HSE06": 11.3, "DD-PBE0": 12.1, "r²SCAN": 13.7, "PBEsol": 15.6}, {"member": "Li_Ga, S = 3/2", "HSE06": 43.8, "DD-PBE0": 44.4, "r²SCAN": 51.9, "PBEsol": 52.5}, {"member": "Mg_Ga, S = 2", "HSE06": 28.7, "DD-PBE0": 29.9, "r²SCAN": 34.5, "PBEsol": 36.7}, {"member": "N_i, S = 2", "HSE06": 23.9, "DD-PBE0": 23.8, "r²SCAN": 26.3, "PBEsol": 25.5}, {"member": "Sc_Ga, S = 5/2", "HSE06": 11.0, "DD-PBE0": 11.8, "r²SCAN": 13.1, "PBEsol": 14.7}, {"member": "Zn_Ga, S = 2", "HSE06": 28.3, "DD-PBE0": 29.5, "r²SCAN": 33.9, "PBEsol": 35.6}, {"member": "v_Ga, S = 1", "note": "another state is close; has opposed spins", "HSE06": 77.8}, {"member": "v_N, S = 2", "note": "has opposed spins", "HSE06": -427.0, "DD-PBE0": -386.0, "r²SCAN": -371.0, "PBEsol": -253.0}]}, {"quantity": "the principal hyperfine coupling of ¹⁴N, for the shell and along the axis where it's largest in HSE06, in MHz", "methods_and_checks": ["These are calculated by DFT in VASP, in HSE06, a dielectric-dependent PBE0, r²SCAN and PBEsol, all at HSE06's static structure, with no spin–orbit coupling. Even in the hybrids, a small isotropic part can be off by tens of per cent or more for that reason, as each record's tests on radicals show. Each cell has one k-point. For the same spin density a coupling goes as 1/S. Against measured couplings, HSE06's median error in size was 7% for nuclei other than transition-metal guests' own, which passed our check, and 39% for those, which missed it: d³ and d⁵ ions were too small, and the d⁷ and d⁸ ions of Co, Ni and Cu too large."], "members": [{"member": "Al_Ga, S = 5/2", "HSE06": 1.89, "DD-PBE0": 1.98, "r²SCAN": 3.01, "PBEsol": 2.06}, {"member": "As_N, S = 5/2", "HSE06": 5.88, "DD-PBE0": 6.21, "r²SCAN": 7.13, "PBEsol": 7.86}, {"member": "B_Ga, S = 5/2", "HSE06": 2.23, "DD-PBE0": 2.35, "r²SCAN": 3.44, "PBEsol": 2.58}, {"member": "Be_Ga, S = 2", "HSE06": -7.71, "DD-PBE0": -6.8, "r²SCAN": -5.96, "PBEsol": -4.75}, {"member": "Ca_Ga, S = 2", "HSE06": -5.55, "DD-PBE0": -4.54, "r²SCAN": -3.42, "PBEsol": -1.99}, {"member": "Cd_Ga, S = 2", "HSE06": -5.54, "DD-PBE0": -4.63, "r²SCAN": -3.67, "PBEsol": -2.61}, {"member": "F_N, S = 5/2", "HSE06": 2.77, "DD-PBE0": 2.87, "r²SCAN": 3.91, "PBEsol": 2.98}, {"member": "F_i, S = 2", "HSE06": -4.82, "DD-PBE0": -4.42, "r²SCAN": -3.47, "PBEsol": -3.68}, {"member": "In_Ga, S = 5/2", "HSE06": 2.16, "DD-PBE0": 2.27, "r²SCAN": 3.41, "PBEsol": 2.46}, {"member": "Li_Ga, S = 3/2", "HSE06": -9.06, "DD-PBE0": -7.48, "r²SCAN": -6.69, "PBEsol": -4.82}, {"member": "Mg_Ga, S = 2", "HSE06": -5.87, "DD-PBE0": -4.85, "r²SCAN": -3.83, "PBEsol": -2.31}, {"member": "N_i, S = 2", "HSE06": -5.27, "DD-PBE0": -4.23, "r²SCAN": -3.99, "PBEsol": -2.03}, {"member": "Sc_Ga, S = 5/2", "HSE06": 1.87, "DD-PBE0": 1.98, "r²SCAN": 3.02, "PBEsol": 2.15}, {"member": "Zn_Ga, S = 2", "HSE06": -5.77, "DD-PBE0": -4.79, "r²SCAN": -3.87, "PBEsol": -2.47}, {"member": "v_Ga, S = 1", "note": "another state is close; has opposed spins", "HSE06": -56.7}, {"member": "v_N, S = 2", "note": "has opposed spins", "HSE06": -6.33, "DD-PBE0": -5.8, "r²SCAN": -5.59, "PBEsol": -3.72}]}]}